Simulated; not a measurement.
{"material": "Aea2 Si₂CN₄(100) on F-43m CdSe(110)", "family": "junctions of semiconductors and insulators", "design": {"substrate": "CdSe F-43m", "film": "Si2CN4", "fit": 1}, "method": "One abrupt interface between two stoichiometric slabs in vacuum, at 0 K, with the film strained to the substrate. Indices are on the axes of each space group's standard setting. Each crystal was relaxed beforehand in r²SCAN+rVV10 in VASP. The learned potential PET-MAD ranked its faces and endings, and with D3 chose the arrangement, and but for magnetic metals and some other magnets set the film's thinning and inner displacements and each slab's far face, which DFT holds as they are. r²SCAN+rVV10 in our DFT code (PAW, 480 eV, dipole correction) relaxed up to 6 Å on each side of the interface, and the same atoms of each slab alone, for up to three pairs of endings. The values are those of the pair with the highest work of separation less the cost of its two cuts, which is the potential's less what the bare slabs gain in DFT. Band edges are those of the unstrained bulk crystals in HSE06, plus any spin–orbit shift from r²SCAN in VASP, lined up by the atoms' potentials in each slab's middle, and followed to the interface along any field there.", "check_against_measurements": {"summary": "The valence offsets were compared with published measurements on 103 pairs, whatever face was measured, and the conduction offsets on 40, many of them derived from measured gaps. They were 0.91 and 0.93 eV off (root mean square). Half of the valence offsets were within 0.38 eV, but 19 missed by over 1 eV, and the worst by 3.9 eV. Sorted afterwards, those with a face that is said to be made neutral by a partly filled plane, or with a warning of a field, did no better than predicting no change, and those with a gap of over 6 eV were about 1.2 eV off. The work and the dipole are unchecked. About a fifth of the library was added after this comparison: most of its magnets, ordered alloys and semimetals, every crystal of over 24 atoms, and those with Pr, Nd or a noble gas.", "properties": {"valence offset": {"bar": "missed, with a mean error in a change of 0.92 eV, against a bar of 0.35 and 1.76 for predicting no change", "least_change_taken_as_resolved": "0.95 eV"}, "conduction offset": {"bar": "missed, with a mean error in a change of 0.70 eV, against a bar of 0.35 and 1.42 for predicting no change", "least_change_taken_as_resolved": "0.95 eV"}}}, "known_limit": "Our DFT code often warns that a k-mesh, which is shifted off Γ, lacks the crystal's symmetry. For 107 bulk crystals with that warning, the HSE06 gaps were within 0.1 eV of VASP's. Its effect on the slabs is untested.", "warnings": ["Nothing tests how far the two crystals would react in time, or whether this interface could be grown. Other faces, endings or oxygen contents can give very different values."], "substrate": {"formula": "CdSe", "space_group": "F-43m", "lattice_lengths_A": [6.111, 6.111, 6.111], "face": "(110)", "cells_in_the_ending": 1, "outer_planes_before_relaxing": "CdSe, CdSe at 2.2 Å", "on_the_relaxed_bare_face": "each element's outermost atom lies at a depth of 0.0 Å for Se and 0.7 Å for Cd", "hse06_gap_eV": 1.39, "r2scan_rvv10_gap_without_spin_orbit_coupling_eV": 1.01, "spin_orbit_coupling_included": true, "bare_ionisation_energy_eV": 6.18, "bare_electron_affinity_eV": 4.79}, "film": {"formula": "Si2CN4", "space_group": "Aea2", "lattice_lengths_A": [5.447, 13.937, 4.835], "face": "(100)", "cells_in_the_ending": 1, "outer_planes_before_relaxing": "SiN, CN₂ at 0.7 Å, SiN at 1.3 Å, SiN at 2.8 Å", "on_the_relaxed_bare_face": "each element's outermost atom lies at a depth of 0.0 Å for N, 0.5 Å for Si and 0.5 Å for C", "note": "The lattice lengths are the unstrained crystal's, and the bare levels the strained film's.", "hse06_gap_eV": 5.77, "r2scan_rvv10_gap_without_spin_orbit_coupling_eV": 4.9, "spin_orbit_coupling_included": false, "bare_ionisation_energy_eV": 7.8, "bare_electron_affinity_eV": 2.03}, "fit": "3 cells of Si₂CN₄(100) on 4 of CdSe(110), with [01-1] along [1-1-2], in 105.6 Å² and 235 atoms; the film is strained by +3.2% and +1.3% in the plane and −1.4% along its normal", "values": {"valence_offset_eV": -1.4, "conduction_offset_eV": 2.98, "work_of_separation_J_per_m2": 0.61, "shortest_distance_across_A": 2.23, "interface_dipole_eV": 0.21, "alignment": "straddling (type I), with the lower conduction edge in CdSe and the higher valence edge in CdSe"}, "standard_errors": {}, "definitions": {"valence_offset_eV": "The film's valence edge less the substrate's.", "conduction_offset_eV": "The film's conduction edge less the substrate's.", "work_of_separation_J_per_m2": "The energy to part the interface into two relaxed slabs, with the film still strained.", "shortest_distance_across_A": "The shortest distance between an atom of the substrate and one of the film.", "interface_dipole_eV": "How far joining raises the film's levels against the substrate's, from where a common vacuum level puts them."}, "search": ["the learned potential PET-MAD, with D3's dispersion, relaxed 32 placings, and has a work of separation of 0.64 J/m² for this one", "CdSe ends, before relaxing and in one cell of its face, in CdSe, CdSe at 2.2 Å", "Si₂CN₄ ends, before relaxing and in one cell of its face, in SiN, CN₂ at 0.7 Å, SiN at 1.3 Å, SiN at 2.8 Å"], "other_endings": [], "bonding": "shortest distance across 2.23 Å (N–Cd, the film's atom first); contacts within 1.17 times their covalent radii and 0.7 Å of both atoms' shortest: N–Cd 2.8 per nm² at 2.23–2.31 Å, Si–Se 1.9 per nm² at 2.32–2.35 Å", "structure": {"cell_A": [[4.321, 6.111, 0.0], [-12.963, 6.111, 0.0], [0.0, 0.0, 56.0]], "symbols": "Cd Se Cd Se Cd Se Cd Se Cd Se Cd Se Cd Se Cd Se Cd Se Cd Se Cd Se Cd Se Cd Se Cd Se Cd Se Cd Se Cd Se Cd Se Cd Se Cd Se Cd Se Cd Se Cd Se Cd Se Cd Se Cd Se Cd Se Cd Se Cd Se Cd Se Cd Se Cd Se Cd Se Cd Se Cd Se Cd Se Cd Se Cd Se Cd Se Cd Se Cd Se Cd Se Cd Se Cd Se N Si N C N Si N N Si N C N Si N N Si N C N Si N N Si N C N Si N N Si N C N Si N N Si N C N Si N N Si N C N Si N N Si N C N Si N N Si N C N Si N N Si N C N Si N N Si N C N Si N N Si N C N Si N N Si N C N Si N N Si N C N Si N N Si N C N Si N N Si N C N Si N N Si N C N Si N N Si N C N Si N N Si N C N Si N N Si N C N Si N N Si N C N Si N", "substrate_atoms": 88, "positions_from_the_learned_potential_A": [[-8.64, 6.59, 8.33], [-6.48, 7.8, 7.6], [-6.48, 9.18, 9.82], [-8.64, 10.71, 9.99], [-8.64, 6.15, 12.15], [-6.48, 7.68, 12.06], [-6.48, 9.17, 14.25], [-8.64, 10.69, 14.25], [-8.64, 6.11, 16.41], [-6.48, 7.64, 16.41], [-6.48, 9.17, 18.57], [-8.64, 10.69, 18.57], [-8.64, 6.11, 20.73], [-6.48, 7.64, 20.73], [-6.48, 9.17, 22.9], [-8.64, 10.69, 22.9], [-8.8, 6.2, 25.0], [-6.6, 7.64, 25.05], [-6.67, 8.9, 27.43], [-8.6, 10.79, 27.49], [-8.24, 5.31, 29.13], [-6.57, 7.27, 29.44], [-4.32, 6.59, 8.33], [-2.15, 7.8, 7.6], [-6.48, 3.07, 9.82], [-8.64, 4.6, 9.99], [-4.32, 6.15, 12.15], [-2.16, 7.68, 12.06], [-6.48, 3.06, 14.25], [-8.64, 4.58, 14.25], [-4.32, 6.11, 16.41], [-2.16, 7.64, 16.41], [-6.48, 3.06, 18.57], [-8.64, 4.58, 18.57], [-4.32, 6.11, 20.73], [-2.16, 7.64, 20.73], [-6.48, 3.06, 22.9], [-8.64, 4.58, 22.9], [-4.37, 6.26, 24.95], [-2.05, 7.52, 24.95], [-6.43, 3.33, 26.71], [-8.82, 4.29, 26.8], [-4.3, 6.26, 29.01], [-2.47, 8.17, 29.1], [0.0, 0.48, 8.33], [-10.8, 7.8, 7.6], [2.17, 3.07, 9.82], [0.0, 4.6, 9.99], [0.01, 0.04, 12.15], [-10.8, 7.68, 12.06], [2.16, 3.06, 14.25], [-0.0, 4.58, 14.25], [0.0, 0.0, 16.41], [-10.8, 7.64, 16.41], [2.16, 3.06, 18.57], [-0.0, 4.58, 18.57], [0.0, 0.0, 20.73], [-10.8, 7.64, 20.73], [2.16, 3.06, 22.9], [-0.0, 4.58, 22.9], [-8.57, 12.1, 25.16], [-10.9, 7.77, 25.15], [2.24, 3.17, 27.41], [0.03, 4.69, 27.44], [-0.01, 0.7, 29.23], [-10.26, 7.03, 28.89], [0.0, 6.59, 8.33], [-2.15, 1.69, 7.6], [-2.16, 3.07, 9.82], [-4.32, 4.6, 9.99], [0.01, 6.15, 12.15], [-2.16, 1.57, 12.06], [-2.16, 3.06, 14.25], [-4.32, 4.58, 14.25], [0.0, 6.11, 16.41], [-2.16, 1.53, 16.41], [-2.16, 3.06, 18.57], [-4.32, 4.58, 18.57], [-0.0, 6.11, 20.73], [-2.16, 1.53, 20.73], [-2.16, 3.06, 22.9], [-4.32, 4.58, 22.9], [0.14, 5.99, 25.13], [-2.07, 1.46, 25.0], [-2.05, 3.04, 27.09], [-4.19, 4.62, 27.01], [-0.2, 6.76, 29.21], [-2.31, 1.94, 29.41], [-0.87, 3.56, 48.4], [-0.34, 2.13, 47.88], [-1.23, 0.73, 47.9], [1.99, 6.29, 47.85], [0.96, 5.69, 47.79], [-0.46, 4.8, 47.36], [1.18, 1.94, 47.1], [-0.13, 4.08, 45.77], [1.17, 2.92, 45.63], [-10.3, 9.82, 45.39], [-3.6, 2.39, 45.14], [-2.63, 3.08, 44.91], [-1.36, 4.18, 44.56], [0.87, 1.72, 44.4], [-0.57, 3.76, 43.08], [0.1, 2.16, 42.9], [-1.21, 1.13, 42.54], [2.19, 6.47, 42.39], [1.31, 5.64, 42.24], [-0.22, 4.97, 41.88], [1.37, 2.06, 41.72], [-0.07, 4.1, 40.38], [1.22, 2.94, 40.22], [-10.21, 9.72, 39.86], [-3.57, 2.39, 39.71], [-2.65, 3.17, 39.55], [-1.35, 4.2, 39.2], [0.87, 1.73, 39.02], [-0.57, 3.76, 37.71], [0.1, 2.16, 37.53], [-1.21, 1.13, 37.17], [2.19, 6.47, 37.02], [1.31, 5.64, 36.86], [-0.22, 4.97, 36.51], [1.37, 2.06, 36.35], [-0.1, 4.09, 35.02], [1.25, 2.96, 34.87], [-10.26, 9.91, 34.56], [-3.67, 2.32, 34.44], [-2.72, 3.05, 34.51], [-1.51, 4.1, 34.0], [0.91, 1.72, 33.72], [-0.82, 3.57, 32.48], [-0.07, 2.01, 32.34], [-1.39, 0.87, 32.4], [2.18, 6.13, 32.08], [1.45, 5.17, 31.8], [-0.2, 4.95, 31.76], [0.89, 1.85, 31.0], [-3.75, 7.64, 48.4], [-3.22, 6.21, 47.88], [-4.11, 4.8, 47.9], [-5.21, 4.26, 47.85], [-6.24, 3.66, 47.79], [-3.34, 8.87, 47.36], [-1.7, 6.02, 47.1], [-3.01, 8.16, 45.77], [-1.71, 7.0, 45.63], [-0.22, 7.78, 45.39], [-6.48, 6.47, 45.14], [-5.51, 7.15, 44.91], [-4.25, 8.26, 44.56], [-2.01, 5.79, 44.4], [-3.45, 7.84, 43.08], [-2.79, 6.24, 42.9], [-4.09, 5.21, 42.54], [-5.01, 4.43, 42.39], [-5.89, 3.61, 42.24], [-3.1, 9.04, 41.88], [-1.51, 6.13, 41.72], [-2.96, 8.17, 40.38], [-1.66, 7.01, 40.22], [-0.13, 7.68, 39.86], [-6.45, 6.47, 39.71], [-5.53, 7.24, 39.55], [-4.23, 8.28, 39.2], [-2.01, 5.8, 39.02], [-3.45, 7.84, 37.71], [-2.79, 6.24, 37.53], [-4.09, 5.21, 37.17], [-5.01, 4.43, 37.02], [-5.89, 3.61, 36.86], [-3.1, 9.04, 36.51], [-1.51, 6.13, 36.35], [-3.0, 8.15, 35.0], [-1.76, 6.95, 34.84], [-0.26, 7.65, 34.36], [-6.42, 6.46, 34.24], [-5.44, 7.12, 33.96], [-4.2, 8.28, 33.74], [-2.15, 5.7, 33.69], [-3.29, 7.85, 32.27], [-2.63, 6.24, 32.08], [-3.89, 5.26, 31.37], [-4.9, 4.57, 31.51], [-5.87, 3.87, 31.57], [-3.03, 9.16, 31.16], [-1.2, 6.08, 31.16], [-10.95, 5.6, 48.4], [-6.1, 10.28, 47.88], [-6.99, 8.88, 47.9], [-8.09, 8.33, 47.85], [-9.12, 7.73, 47.79], [-10.54, 6.84, 47.36], [-4.58, 10.09, 47.1], [-10.21, 6.12, 45.77], [-8.91, 4.96, 45.63], [-7.42, 5.75, 45.39], [-9.36, 10.54, 45.14], [-8.39, 11.22, 44.91], [-11.45, 6.22, 44.56], [-4.9, 9.87, 44.4], [-10.66, 5.8, 43.08], [-5.67, 10.31, 42.9], [-6.98, 9.28, 42.54], [-7.89, 8.51, 42.39], [-8.77, 7.68, 42.24], [-10.3, 7.01, 41.88], [-4.39, 10.21, 41.72], [-10.16, 6.13, 40.38], [-8.86, 4.97, 40.22], [-7.33, 5.65, 39.86], [-9.33, 10.54, 39.71], [-8.42, 11.31, 39.55], [-11.43, 6.24, 39.2], [-4.89, 9.88, 39.02], [-10.66, 5.8, 37.71], [-5.67, 10.31, 37.53], [-6.98, 9.28, 37.17], [-7.89, 8.51, 37.02], [-8.77, 7.68, 36.86], [-10.3, 7.01, 36.51], [-4.39, 10.21, 36.35], [-10.13, 6.13, 35.01], [-8.84, 4.96, 34.83], [-7.35, 5.75, 34.5], [-9.27, 10.57, 34.32], [-8.27, 11.2, 34.08], [-11.34, 6.23, 33.77], [-4.86, 9.89, 33.6], [-10.51, 5.94, 32.24], [-5.58, 10.4, 32.05], [-7.02, 9.45, 31.8], [-8.1, 8.92, 31.71], [-9.2, 8.4, 31.64], [-10.49, 7.37, 31.17], [-4.34, 10.18, 30.91]], "relaxed_positions_A": [[-8.64, 6.59, 8.33], [-6.48, 7.8, 7.6], [-6.48, 9.18, 9.82], [-8.64, 10.71, 9.99], [-8.64, 6.15, 12.15], [-6.48, 7.68, 12.06], [-6.48, 9.17, 14.25], [-8.64, 10.69, 14.25], [-8.64, 6.11, 16.41], [-6.48, 7.64, 16.41], [-6.48, 9.17, 18.57], [-8.64, 10.69, 18.57], [-8.64, 6.11, 20.73], [-6.48, 7.64, 20.73], [-6.48, 9.17, 22.9], [-8.64, 10.69, 22.9], [-8.81, 6.2, 24.99], [-6.6, 7.64, 25.06], [-6.66, 8.89, 27.44], [-8.59, 10.79, 27.49], [-8.24, 5.31, 29.12], [-6.57, 7.27, 29.47], [-4.32, 6.59, 8.33], [-2.15, 7.8, 7.6], [-6.48, 3.07, 9.82], [-8.64, 4.6, 9.99], [-4.32, 6.15, 12.15], [-2.16, 7.68, 12.06], [-6.48, 3.06, 14.25], [-8.64, 4.58, 14.25], [-4.32, 6.11, 16.41], [-2.16, 7.64, 16.41], [-6.48, 3.06, 18.57], [-8.64, 4.58, 18.57], [-4.32, 6.11, 20.73], [-2.16, 7.64, 20.73], [-6.48, 3.06, 22.9], [-8.64, 4.58, 22.9], [-4.38, 6.26, 24.94], [-2.05, 7.52, 24.96], [-6.44, 3.34, 26.69], [-8.83, 4.29, 26.79], [-4.3, 6.26, 28.99], [-2.48, 8.18, 29.09], [0.0, 0.48, 8.33], [-10.8, 7.8, 7.6], [2.17, 3.07, 9.82], [0.0, 4.6, 9.99], [0.01, 0.04, 12.15], [-10.8, 7.68, 12.06], [2.16, 3.06, 14.25], [0.0, 4.58, 14.25], [0.0, 0.0, 16.41], [-10.8, 7.64, 16.41], [2.16, 3.06, 18.57], [0.0, 4.58, 18.57], [0.0, 0.0, 20.73], [-10.8, 7.64, 20.73], [2.16, 3.06, 22.9], [0.0, 4.58, 22.9], [-8.57, 12.09, 25.16], [-10.9, 7.77, 25.15], [2.25, 3.16, 27.39], [0.04, 4.69, 27.44], [-0.03, 0.72, 29.22], [-10.27, 7.01, 28.88], [0.0, 6.59, 8.33], [-2.15, 1.69, 7.6], [-2.16, 3.07, 9.82], [-4.32, 4.6, 9.99], [0.01, 6.15, 12.15], [-2.16, 1.57, 12.06], [-2.16, 3.06, 14.25], [-4.32, 4.58, 14.25], [0.0, 6.11, 16.41], [-2.16, 1.53, 16.41], [-2.16, 3.06, 18.57], [-4.32, 4.58, 18.57], [0.0, 6.11, 20.73], [-2.16, 1.53, 20.73], [-2.16, 3.06, 22.9], [-4.32, 4.58, 22.9], [0.14, 5.99, 25.13], [-2.07, 1.46, 25.01], [-2.04, 3.04, 27.09], [-4.19, 4.61, 27.0], [-0.21, 6.76, 29.18], [-2.33, 1.96, 29.41], [-0.86, 3.56, 48.41], [-0.33, 2.13, 47.88], [-1.23, 0.73, 47.9], [1.99, 6.29, 47.85], [0.97, 5.69, 47.79], [-0.46, 4.8, 47.36], [1.18, 1.94, 47.1], [-0.12, 4.08, 45.77], [1.18, 2.92, 45.63], [-10.3, 9.82, 45.39], [-3.6, 2.39, 45.14], [-2.63, 3.08, 44.91], [-1.36, 4.18, 44.57], [0.87, 1.72, 44.4], [-0.57, 3.76, 43.08], [0.1, 2.16, 42.91], [-1.21, 1.13, 42.55], [2.2, 6.47, 42.39], [1.32, 5.64, 42.24], [-0.21, 4.97, 41.89], [1.37, 2.06, 41.72], [-0.07, 4.09, 40.39], [1.23, 2.94, 40.22], [-10.2, 9.72, 39.87], [-3.56, 2.39, 39.71], [-2.65, 3.16, 39.56], [-1.34, 4.2, 39.2], [0.87, 1.73, 39.03], [-0.57, 3.76, 37.71], [0.1, 2.16, 37.54], [-1.21, 1.13, 37.18], [2.2, 6.47, 37.02], [1.32, 5.64, 36.87], [-0.21, 4.97, 36.52], [1.37, 2.06, 36.35], [-0.1, 4.09, 35.03], [1.25, 2.96, 34.87], [-10.25, 9.9, 34.57], [-3.66, 2.31, 34.44], [-2.71, 3.05, 34.53], [-1.5, 4.11, 34.0], [0.92, 1.71, 33.73], [-0.8, 3.57, 32.49], [-0.07, 2.01, 32.34], [-1.38, 0.86, 32.41], [2.18, 6.12, 32.07], [1.44, 5.18, 31.77], [-0.2, 4.94, 31.72], [0.88, 1.85, 31.0], [-3.74, 7.64, 48.41], [-3.21, 6.21, 47.88], [-4.11, 4.8, 47.9], [-5.21, 4.26, 47.85], [-6.23, 3.66, 47.79], [-3.34, 8.87, 47.36], [-1.7, 6.02, 47.1], [-3.0, 8.16, 45.77], [-1.7, 7.0, 45.63], [-0.21, 7.78, 45.39], [-6.48, 6.47, 45.14], [-5.51, 7.15, 44.91], [-4.24, 8.26, 44.57], [-2.01, 5.79, 44.4], [-3.45, 7.84, 43.08], [-2.78, 6.24, 42.91], [-4.09, 5.21, 42.55], [-5.0, 4.43, 42.39], [-5.88, 3.61, 42.24], [-3.1, 9.04, 41.89], [-1.51, 6.13, 41.72], [-2.95, 8.17, 40.39], [-1.65, 7.01, 40.22], [-0.12, 7.68, 39.87], [-6.44, 6.46, 39.71], [-5.53, 7.24, 39.56], [-4.22, 8.28, 39.2], [-2.01, 5.8, 39.03], [-3.45, 7.84, 37.71], [-2.78, 6.24, 37.54], [-4.09, 5.21, 37.18], [-5.0, 4.43, 37.02], [-5.88, 3.61, 36.87], [-3.1, 9.04, 36.52], [-1.51, 6.13, 36.35], [-2.99, 8.15, 35.01], [-1.75, 6.95, 34.84], [-0.26, 7.64, 34.37], [-6.4, 6.45, 34.24], [-5.43, 7.12, 33.97], [-4.19, 8.28, 33.74], [-2.15, 5.71, 33.69], [-3.27, 7.86, 32.28], [-2.63, 6.24, 32.08], [-3.89, 5.26, 31.39], [-4.91, 4.58, 31.52], [-5.89, 3.9, 31.56], [-3.04, 9.16, 31.15], [-1.21, 6.06, 31.14], [-10.94, 5.6, 48.41], [-6.09, 10.28, 47.88], [-6.99, 8.88, 47.9], [-8.09, 8.33, 47.85], [-9.11, 7.73, 47.79], [-10.54, 6.84, 47.36], [-4.58, 10.09, 47.1], [-10.2, 6.12, 45.77], [-8.9, 4.96, 45.63], [-7.41, 5.75, 45.39], [-9.36, 10.54, 45.14], [-8.39, 11.22, 44.91], [-11.44, 6.22, 44.57], [-4.89, 9.87, 44.4], [-10.65, 5.8, 43.08], [-5.66, 10.31, 42.91], [-6.97, 9.28, 42.55], [-7.88, 8.51, 42.39], [-8.76, 7.68, 42.24], [-10.3, 7.01, 41.89], [-4.39, 10.21, 41.72], [-10.15, 6.13, 40.39], [-8.86, 4.97, 40.22], [-7.32, 5.65, 39.87], [-9.32, 10.54, 39.71], [-8.41, 11.31, 39.56], [-11.42, 6.24, 39.2], [-4.89, 9.88, 39.03], [-10.65, 5.8, 37.71], [-5.66, 10.31, 37.54], [-6.97, 9.28, 37.18], [-7.88, 8.51, 37.02], [-8.76, 7.68, 36.87], [-10.3, 7.01, 36.52], [-4.39, 10.21, 36.35], [-10.12, 6.13, 35.01], [-8.84, 4.96, 34.83], [-7.34, 5.74, 34.51], [-9.26, 10.56, 34.33], [-8.26, 11.2, 34.1], [-11.33, 6.23, 33.77], [-4.85, 9.89, 33.6], [-10.51, 5.93, 32.24], [-5.59, 10.4, 32.05], [-7.02, 9.45, 31.83], [-8.11, 8.92, 31.73], [-9.21, 8.4, 31.66], [-10.5, 7.37, 31.16], [-4.36, 10.16, 30.9]], "largest_force_eV_per_A": 0.074}, "run_times": ["structure search with the learned potential PET-MAD and D3 (235 atoms): 733 s on 16 vCPUs (AMD EPYC).", "r²SCAN+rVV10 potentials and edges of a bulk crystal in our DFT code, 2 runs (2 to 14 atoms): 5 to 6 s each on 16 vCPUs (AMD EPYC, Intel Xeon).", "HSE06 band edges of a bulk crystal in our DFT code, 2 runs (2 to 14 atoms): 11 to 16 s each on 16 vCPUs (AMD EPYC, Intel Xeon).", "r²SCAN+rVV10 relaxation of a slab in our DFT code, 3 runs (88 to 235 atoms): 101 to 620 s each on 16 vCPUs (AMD EPYC, Intel Xeon).", "r²SCAN+rVV10 single point of a slab in our DFT code, 3 runs (88 to 235 atoms): 85 to 543 s each on 16 vCPUs (AMD EPYC)."]}